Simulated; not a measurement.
{"material": "Cmc2₁ Si₂N₂O(110) on R-3c Ga₂O₃(01-12)", "family": "junctions of semiconductors and insulators", "design": {"substrate": "Ga2O3 R-3c", "film": "Si2N2O", "fit": 1}, "method": "One abrupt interface between two stoichiometric slabs in vacuum, at 0 K, with the film strained to the substrate. Indices are on the axes of each space group's standard setting. Each crystal was relaxed beforehand in r²SCAN+rVV10 in VASP. The learned potential PET-MAD ranked its faces and endings, and with D3 chose the arrangement, and but for magnetic metals and some other magnets set the film's thinning and inner displacements and each slab's far face, which DFT holds as they are. r²SCAN+rVV10 in our DFT code (PAW, 480 eV, dipole correction) relaxed up to 6 Å on each side of the interface, and the same atoms of each slab alone, for up to three pairs of endings. The values are those of the pair with the highest work of separation less the cost of its two cuts, which is the potential's less what the bare slabs gain in DFT. Band edges are those of the unstrained bulk crystals in HSE06, plus any spin–orbit shift from r²SCAN in VASP, lined up by the atoms' potentials in each slab's middle, and followed to the interface along any field there.", "check_against_measurements": {"summary": "The valence offsets were compared with published measurements on 103 pairs, whatever face was measured, and the conduction offsets on 40, many of them derived from measured gaps. They were 0.91 and 0.93 eV off (root mean square). Half of the valence offsets were within 0.38 eV, but 19 missed by over 1 eV, and the worst by 3.9 eV. Sorted afterwards, those with a face that is said to be made neutral by a partly filled plane, or with a warning of a field, did no better than predicting no change, and those with a gap of over 6 eV were about 1.2 eV off. The work and the dipole are unchecked. About a fifth of the library was added after this comparison: most of its magnets, ordered alloys and semimetals, every crystal of over 24 atoms, and those with Pr, Nd or a noble gas.", "properties": {"valence offset": {"bar": "missed, with a mean error in a change of 0.92 eV, against a bar of 0.35 and 1.76 for predicting no change", "least_change_taken_as_resolved": "0.95 eV"}, "conduction offset": {"bar": "missed, with a mean error in a change of 0.70 eV, against a bar of 0.35 and 1.42 for predicting no change", "least_change_taken_as_resolved": "0.95 eV"}}}, "known_limit": "Our DFT code often warns that a k-mesh, which is shifted off Γ, lacks the crystal's symmetry. For 107 bulk crystals with that warning, the HSE06 gaps were within 0.1 eV of VASP's. Its effect on the slabs is untested.", "warnings": ["Nothing tests how far the two crystals would react in time, or whether this interface could be grown. Other faces, endings or oxygen contents can give very different values."], "substrate": {"formula": "Ga2O3", "space_group": "R-3c", "lattice_lengths_A": [4.985, 4.985, 13.421], "face": "(01-12)", "cells_in_the_ending": 1, "outer_planes_before_relaxing": "O₂, Ga₂ at 0.3 Å, O₂ at 1.1 Å, Ga₂ at 1.9 Å", "on_the_relaxed_bare_face": "each element's outermost atom lies at a depth of 0.0 Å for O and 0.4 Å for Ga", "hse06_gap_eV": 4.63, "r2scan_rvv10_gap_without_spin_orbit_coupling_eV": 3.53, "spin_orbit_coupling_included": true, "bare_ionisation_energy_eV": 8.15, "bare_electron_affinity_eV": 3.52}, "film": {"formula": "Si2N2O", "space_group": "Cmc2_1", "lattice_lengths_A": [8.874, 5.489, 4.849], "face": "(110)", "cells_in_the_ending": 1, "outer_planes_before_relaxing": "SiN, O at 0.6 Å, N at 1.2 Å, Si₂ at 1.6 Å", "on_the_relaxed_bare_face": "each element's outermost atom lies at a depth of 0.0 Å for N, 0.4 Å for Si and 0.5 Å for O", "note": "The lattice lengths are the unstrained crystal's, and the bare levels the strained film's.", "hse06_gap_eV": 6.65, "r2scan_rvv10_gap_without_spin_orbit_coupling_eV": 5.54, "spin_orbit_coupling_included": false, "bare_ionisation_energy_eV": 7.95, "bare_electron_affinity_eV": 1.3}, "fit": "1 cell of Si₂N₂O(110) on 1 of Ga₂O₃(01-12), with [001] along [2-1-10], in 26.5 Å² and 90 atoms; the film is strained by +2.8% and +2.0% in the plane and −1.5% along its normal", "values": {"valence_offset_eV": 1.02, "conduction_offset_eV": 3.04, "work_of_separation_J_per_m2": 3.0, "shortest_distance_across_A": 1.67, "interface_dipole_eV": 0.82, "alignment": "staggered (type II), with the lower conduction edge in Ga₂O₃ and the higher valence edge in Si₂N₂O"}, "standard_errors": {}, "definitions": {"valence_offset_eV": "The film's valence edge less the substrate's.", "conduction_offset_eV": "The film's conduction edge less the substrate's.", "work_of_separation_J_per_m2": "The energy to part the interface into two relaxed slabs, with the film still strained.", "shortest_distance_across_A": "The shortest distance between an atom of the substrate and one of the film.", "interface_dipole_eV": "How far joining raises the film's levels against the substrate's, from where a common vacuum level puts them."}, "search": ["the learned potential PET-MAD, with D3's dispersion, relaxed 32 placings, and has a work of separation of 3.00 J/m² for this one", "Ga₂O₃ ends, before relaxing and in one cell of its face, in O₂, Ga₂ at 0.3 Å, O₂ at 1.1 Å, Ga₂ at 1.9 Å", "Si₂N₂O ends, before relaxing and in one cell of its face, in SiN, O at 0.6 Å, N at 1.2 Å, Si₂ at 1.6 Å"], "other_endings": [], "bonding": "shortest distance across 1.67 Å (Si–O, the film's atom first); contacts within 1.17 times their covalent radii and 0.7 Å of both atoms' shortest: Si–O 3.8 per nm² at 1.67 Å, N–Ga 3.8 per nm² at 1.90 Å", "structure": {"cell_A": [[4.985, 0.0, 0.0], [0.0, 5.32, 0.0], [0.0, 0.0, 50.4]], "symbols": "O O Ga Ga O O Ga Ga O O O O Ga Ga O O Ga Ga O O O O Ga Ga O O Ga Ga O O O O Ga Ga O O Ga Ga O O O O Ga Ga O O Ga Ga O O N Si O N Si Si N O Si N N Si O N Si Si N O Si N N Si O N Si Si N O Si N N Si O N Si Si N O Si N", "substrate_atoms": 50, "positions_from_the_learned_potential_A": [[0.73, 3.52, 7.68], [1.76, 0.87, 7.68], [2.32, 2.64, 8.1], [0.18, 5.3, 8.1], [4.03, 1.43, 8.67], [3.45, 4.09, 8.67], [4.94, 2.93, 9.48], [2.54, 0.27, 9.48], [1.71, 2.19, 9.91], [0.78, 4.85, 9.91], [3.26, 0.43, 11.26], [4.22, 3.09, 11.26], [0.0, 4.99, 11.63], [2.49, 2.33, 11.64], [1.51, 3.79, 12.39], [0.98, 1.13, 12.39], [2.49, 5.26, 13.16], [4.99, 2.6, 13.16], [4.23, 4.5, 13.49], [3.25, 1.84, 13.49], [0.76, 2.76, 14.92], [1.74, 0.1, 14.92], [2.49, 2.0, 15.26], [4.99, 4.66, 15.26], [4.01, 0.81, 16.02], [3.47, 3.47, 16.02], [4.99, 2.28, 16.79], [2.49, 4.94, 16.79], [1.74, 1.52, 17.12], [0.76, 4.18, 17.12], [3.25, 5.1, 18.55], [4.23, 2.44, 18.55], [4.99, 4.33, 18.89], [2.49, 1.67, 18.89], [1.51, 3.14, 19.65], [0.98, 0.48, 19.67], [2.49, 4.61, 20.42], [0.0, 1.95, 20.4], [4.22, 3.85, 20.74], [3.26, 1.19, 20.78], [0.8, 2.15, 22.15], [1.77, 4.71, 22.19], [2.54, 1.36, 22.55], [0.01, 4.02, 22.47], [4.07, 0.15, 23.31], [3.56, 2.8, 23.34], [0.13, 1.6, 23.92], [2.54, 4.39, 24.15], [1.77, 0.86, 24.3], [0.75, 3.52, 24.51], [0.78, 5.07, 42.72], [2.28, 0.13, 42.29], [2.83, 1.63, 42.18], [3.28, 4.26, 41.63], [0.01, 4.51, 41.36], [2.47, 2.82, 41.08], [0.77, 3.02, 40.78], [0.13, 0.34, 40.16], [4.96, 1.9, 39.7], [3.27, 2.32, 39.63], [0.78, 2.04, 38.18], [2.46, 2.43, 38.1], [2.68, 3.96, 37.56], [3.26, 1.29, 37.05], [4.96, 1.54, 36.72], [2.46, 5.17, 36.49], [0.77, 0.1, 36.17], [0.19, 2.76, 35.65], [4.96, 4.28, 35.11], [3.26, 4.68, 35.03], [0.77, 4.41, 33.58], [2.47, 4.8, 33.5], [2.68, 1.01, 32.96], [3.26, 3.67, 32.45], [4.96, 3.92, 32.12], [2.46, 2.22, 31.89], [0.77, 2.47, 31.57], [0.19, 5.13, 31.06], [4.96, 1.34, 30.51], [3.27, 1.74, 30.44], [0.78, 1.43, 28.98], [2.47, 1.81, 28.91], [2.68, 3.32, 28.35], [3.27, 0.65, 27.91], [4.95, 0.88, 27.55], [2.5, 4.54, 27.28], [0.8, 4.77, 27.0], [0.1, 2.06, 26.41], [4.95, 3.66, 25.97], [3.34, 4.13, 25.86]], "relaxed_positions_A": [[0.73, 3.52, 7.68], [1.76, 0.87, 7.68], [2.32, 2.64, 8.1], [0.18, 5.3, 8.1], [4.03, 1.43, 8.67], [3.45, 4.09, 8.67], [4.94, 2.93, 9.48], [2.54, 0.27, 9.48], [1.71, 2.19, 9.91], [0.78, 4.85, 9.91], [3.26, 0.43, 11.26], [4.22, 3.09, 11.26], [0.0, 4.99, 11.63], [2.49, 2.33, 11.64], [1.51, 3.79, 12.39], [0.98, 1.13, 12.39], [2.49, 5.26, 13.16], [4.99, 2.6, 13.16], [4.23, 4.5, 13.49], [3.25, 1.84, 13.49], [0.76, 2.76, 14.92], [1.74, 0.1, 14.92], [2.49, 2.0, 15.26], [4.99, 4.66, 15.26], [4.01, 0.81, 16.02], [3.47, 3.47, 16.02], [4.99, 2.28, 16.79], [2.49, 4.94, 16.79], [1.74, 1.52, 17.12], [0.76, 4.18, 17.12], [3.25, 5.1, 18.55], [4.23, 2.44, 18.55], [4.99, 4.33, 18.89], [2.49, 1.67, 18.89], [1.51, 3.14, 19.64], [0.98, 0.48, 19.66], [2.49, 4.61, 20.42], [0.0, 1.95, 20.4], [4.23, 3.85, 20.74], [3.26, 1.19, 20.77], [0.8, 2.15, 22.14], [1.76, 4.71, 22.18], [2.54, 1.36, 22.55], [0.01, 4.02, 22.47], [4.07, 0.16, 23.29], [3.56, 2.82, 23.32], [0.13, 1.61, 23.92], [2.54, 4.39, 24.15], [1.77, 0.86, 24.28], [0.74, 3.53, 24.48], [0.79, 5.08, 42.72], [2.28, 0.13, 42.28], [2.83, 1.63, 42.17], [3.28, 4.26, 41.63], [0.01, 4.51, 41.36], [2.48, 2.82, 41.08], [0.77, 3.02, 40.77], [0.13, 0.34, 40.16], [4.96, 1.9, 39.7], [3.27, 2.32, 39.62], [0.78, 2.04, 38.17], [2.47, 2.43, 38.09], [2.68, 3.96, 37.56], [3.26, 1.3, 37.04], [4.96, 1.55, 36.72], [2.47, 5.17, 36.49], [0.77, 0.1, 36.17], [0.19, 2.76, 35.65], [4.96, 4.29, 35.11], [3.27, 4.68, 35.03], [0.78, 4.41, 33.58], [2.47, 4.81, 33.5], [2.68, 1.01, 32.96], [3.26, 3.67, 32.44], [4.96, 3.92, 32.12], [2.47, 2.23, 31.89], [0.77, 2.48, 31.57], [0.19, 5.14, 31.05], [4.96, 1.34, 30.51], [3.27, 1.74, 30.44], [0.77, 1.43, 28.97], [2.47, 1.82, 28.9], [2.69, 3.33, 28.35], [3.27, 0.65, 27.9], [4.95, 0.88, 27.54], [2.51, 4.54, 27.27], [0.8, 4.77, 26.98], [0.11, 2.05, 26.37], [4.95, 3.65, 25.96], [3.34, 4.12, 25.86]], "largest_force_eV_per_A": 0.064}, "run_times": ["structure search with the learned potential PET-MAD and D3 (90 atoms): 180 s on 16 vCPUs (Intel Xeon).", "r²SCAN+rVV10 potentials and edges of a bulk crystal in our DFT code, 2 runs (10 atoms): 5 to 12 s each on 16 vCPUs (AMD EPYC).", "HSE06 band edges of a bulk crystal in our DFT code, 2 runs (10 atoms): 7 s each on 16 vCPUs (AMD EPYC).", "r²SCAN+rVV10 relaxation of a slab in our DFT code, 3 runs (40 to 90 atoms): 27 to 250 s each on 16 vCPUs (AMD EPYC).", "r²SCAN+rVV10 single point of a slab in our DFT code, 3 runs (40 to 90 atoms): 9 to 35 s each on 16 vCPUs (AMD EPYC)."]}